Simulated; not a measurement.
{"material": "Pnma CaZrO₃(010) on C2/m Al₂O₃(100)", "family": "junctions of semiconductors and insulators", "design": {"substrate": "Al2O3 C2/m", "film": "CaZrO3", "fit": 1}, "method": "One abrupt interface between two stoichiometric slabs in vacuum, at 0 K, with the film strained to the substrate. Indices are on the axes of each space group's standard setting. Each crystal was relaxed beforehand in r²SCAN+rVV10 in VASP. The learned potential PET-MAD ranked its faces and endings, and with D3 chose the arrangement, and but for magnetic metals and some other magnets set the film's thinning and inner displacements and each slab's far face, which DFT holds as they are. r²SCAN+rVV10 in our DFT code (PAW, 480 eV, dipole correction) relaxed up to 6 Å on each side of the interface, and the same atoms of each slab alone, for up to three pairs of endings. The values are those of the pair with the highest work of separation less the cost of its two cuts, which is the potential's. Band edges are those of the unstrained bulk crystals in HSE06, plus any spin–orbit shift from r²SCAN in VASP, lined up by the atoms' potentials in each slab's middle, and followed to the interface along any field there.", "check_against_measurements": {"summary": "The valence offsets were compared with published measurements on 103 pairs, whatever face was measured, and the conduction offsets on 40, many of them derived from measured gaps. They were 0.91 and 0.93 eV off (root mean square). Half of the valence offsets were within 0.38 eV, but 19 missed by over 1 eV, and the worst by 3.9 eV. Sorted afterwards, those with a face that is said to be made neutral by a partly filled plane, or with a warning of a field, did no better than predicting no change, and those with a gap of over 6 eV were about 1.2 eV off. The work and the dipole are unchecked. About a fifth of the library was added after this comparison: most of its magnets, ordered alloys and semimetals, every crystal of over 24 atoms, and those with Pr, Nd or a noble gas.", "properties": {"valence offset": {"bar": "missed, with a mean error in a change of 0.92 eV, against a bar of 0.35 and 1.76 for predicting no change", "least_change_taken_as_resolved": "0.95 eV"}, "conduction offset": {"bar": "missed, with a mean error in a change of 0.70 eV, against a bar of 0.35 and 1.42 for predicting no change", "least_change_taken_as_resolved": "0.95 eV"}}}, "known_limit": "Where a line on other endings gives only their values, their warnings weren't printed. Such an ending may have a field, charge in its bands, next to no gap or rearranged atoms, as about half of those in a test of junctions did. Our DFT code often warns that a k-mesh, which is shifted off Γ, lacks the crystal's symmetry. For 107 bulk crystals with that warning, the HSE06 gaps were within 0.1 eV of VASP's. Its effect on the slabs is untested.", "warnings": ["Nothing tests whether the two crystals would react, or whether this interface could be grown. Other faces, endings or oxygen contents can give very different values."], "substrate": {"formula": "Al2O3", "space_group": "C2/m", "lattice_lengths_A": [11.754, 2.903, 5.61], "face": "(100)", "cells_in_the_ending": 1, "outer_planes_before_relaxing": "AlO₂, Al at 0.9 Å, O₂ at 2.0 Å", "hse06_gap_eV": 6.64, "r2scan_rvv10_gap_without_spin_orbit_coupling_eV": 5.57, "spin_orbit_coupling_included": false, "bare_ionisation_energy_eV": 7.94, "bare_electron_affinity_eV": 1.3}, "film": {"formula": "CaZrO3", "space_group": "Pnma", "lattice_lengths_A": [5.766, 7.999, 5.572], "face": "(010)", "cells_in_the_ending": 1, "outer_planes_before_relaxing": "O₂, Zr₂ at 0.5 Å, O₂ at 0.9 Å, Ca₂O₂ at 2.5 Å", "note": "The lattice lengths are the unstrained crystal's, and the bare levels the strained film's.", "hse06_gap_eV": 5.63, "r2scan_rvv10_gap_without_spin_orbit_coupling_eV": 4.57, "spin_orbit_coupling_included": true, "bare_ionisation_energy_eV": 7.05, "bare_electron_affinity_eV": 1.41}, "fit": "1 cell of CaZrO₃(010) on 2 of Al₂O₃(100), with [001] along [001], in 32.6 Å² and 130 atoms; the film is strained by +0.7% and +0.7% in the plane and −0.3% along its normal", "values": {"valence_offset_eV": -0.17, "conduction_offset_eV": -1.17, "work_of_separation_J_per_m2": 2.01, "shortest_distance_across_A": 1.91, "interface_dipole_eV": -1.06, "alignment": "staggered (type II), with the lower conduction edge in CaZrO₃ and the higher valence edge in Al₂O₃"}, "standard_errors": {}, "definitions": {"valence_offset_eV": "The film's valence edge less the substrate's.", "conduction_offset_eV": "The film's conduction edge less the substrate's.", "work_of_separation_J_per_m2": "The energy to part the interface into two relaxed slabs, with the film still strained.", "shortest_distance_across_A": "The shortest distance between an atom of the substrate and one of the film.", "interface_dipole_eV": "How far joining raises the film's levels against the substrate's, from where a common vacuum level puts them."}, "search": ["the learned potential PET-MAD, with D3's dispersion, relaxed 32 placings of 2 pairs of endings, and has a work of separation of 2.03 J/m² for this one", "Al₂O₃ ends, before relaxing and in one cell of its face, in AlO₂, Al at 0.9 Å, O₂ at 2.0 Å", "CaZrO₃ ends, before relaxing and in one cell of its face, in O₂, Zr₂ at 0.5 Å, O₂ at 0.9 Å, Ca₂O₂ at 2.5 Å"], "other_endings": ["in the same DFT with CaZrO₃ ending in Ca₂O₂, O₂ at 1.5 Å, Zr₂ at 2.0 Å, O₂ at 2.5 Å, which ranks 0.83 J/m² behind: valence offset −0.45 eV, conduction offset −1.46 eV, dipole −2.46 eV and work of separation 1.18 J/m² (its joined cell's furthest atom, of Ca, moved 0.30 Å)"], "bonding": "shortest distance across 1.91 Å (O–Al, the film's atom first); contacts within 1.17 times their covalent radii and 0.7 Å of both atoms' shortest: O–Al 6.1 per nm² at 1.91 Å, Zr–O 6.1 per nm² at 2.22–2.23 Å", "structure": {"cell_A": [[0.0, 5.61, 0.0], [-5.806, 0.0, 0.0], [0.0, 0.0, 56.0]], "symbols": "O O Al Al O O Al Al O O O O Al Al O O Al Al O O O O Al Al O O Al Al O O O O Al Al O O Al Al O O O O Al Al O O Al Al O O O O Al Al O O Al Al O O O O Al Al O O Al Al O O O O Al Al O O Al Al O O Ca Ca O O O O Zr Zr O O Ca Ca O O O O Zr Zr O O Ca Ca O O O O Zr Zr O O Ca Ca O O O O Zr Zr O O Ca Ca O O O O Zr Zr O O", "substrate_atoms": 80, "positions_from_the_learned_potential_A": [[-1.45, 1.14, 7.44], [-1.45, 4.31, 7.47], [-2.9, 5.53, 7.7], [-1.45, 2.72, 8.28], [-2.9, 2.7, 9.3], [-2.9, 5.56, 9.52], [-1.45, 5.52, 10.49], [-2.9, 2.8, 11.18], [-1.45, 3.97, 11.27], [-1.45, 1.45, 11.38], [-2.9, 2.64, 13.12], [-0.0, 0.11, 13.25], [-1.45, 1.28, 13.29], [-2.9, 4.16, 14.06], [-1.45, 4.11, 15.04], [-1.45, 1.41, 15.15], [-2.9, 1.36, 16.13], [-1.45, 4.23, 16.9], [-2.9, 5.41, 16.94], [-0.0, 2.88, 17.07], [-1.45, 4.06, 18.83], [-1.45, 1.53, 18.95], [-2.9, 2.71, 19.0], [-1.45, 5.59, 19.76], [-2.9, 5.54, 20.75], [-2.9, 2.83, 20.85], [-1.45, 2.78, 21.84], [-2.9, 0.05, 22.6], [-1.45, 1.23, 22.65], [-1.45, 4.31, 22.77], [-2.9, 5.49, 24.53], [-5.8, 2.94, 24.64], [-1.45, 4.12, 24.68], [-2.9, 1.4, 25.48], [-1.45, 1.38, 26.47], [-1.45, 4.23, 26.54], [-0.0, 4.29, 27.51], [-1.44, 1.43, 28.36], [-5.79, 2.8, 28.51], [-0.01, 0.2, 28.36], [-4.35, 1.14, 7.44], [-4.35, 4.31, 7.47], [-5.81, 5.53, 7.7], [-4.35, 2.72, 8.28], [-5.81, 2.7, 9.3], [-5.8, 5.56, 9.52], [-4.35, 5.52, 10.49], [-5.8, 2.8, 11.18], [-4.35, 3.97, 11.27], [-4.35, 1.45, 11.38], [-5.81, 2.64, 13.12], [-2.9, 0.11, 13.25], [-4.35, 1.28, 13.29], [0.0, 4.16, 14.06], [-4.35, 4.11, 15.04], [-4.35, 1.41, 15.15], [0.0, 1.36, 16.13], [-4.35, 4.23, 16.9], [0.0, 5.41, 16.94], [-2.9, 2.88, 17.07], [-4.35, 4.06, 18.83], [-4.35, 1.53, 18.95], [0.0, 2.71, 19.0], [-4.35, 5.59, 19.76], [0.0, 5.54, 20.75], [0.0, 2.83, 20.85], [-4.35, 2.78, 21.84], [0.0, 0.05, 22.6], [-4.35, 1.23, 22.65], [-4.35, 4.31, 22.77], [-0.0, 5.48, 24.53], [-2.9, 2.95, 24.65], [-4.35, 4.13, 24.68], [-5.8, 1.4, 25.48], [-4.35, 1.36, 26.47], [-4.36, 4.24, 26.54], [-2.9, 4.13, 27.5], [-4.35, 1.36, 28.36], [-2.92, 2.59, 28.33], [-2.88, 5.61, 28.53], [-5.37, 0.15, 48.37], [-2.46, 2.66, 48.36], [-3.13, 0.56, 48.56], [-0.23, 2.26, 48.56], [-3.96, 3.87, 47.05], [-1.05, 4.55, 47.05], [-5.71, 2.83, 46.64], [-2.81, 5.6, 46.64], [-1.74, 1.76, 46.21], [-4.64, 1.06, 46.21], [-0.22, 0.06, 44.59], [-3.12, 2.76, 44.59], [-2.57, 5.01, 44.6], [-5.47, 3.42, 44.6], [-4.55, 1.12, 43.08], [-1.65, 1.7, 43.07], [-2.82, 0.0, 42.62], [-5.72, 2.81, 42.62], [-1.08, 4.5, 42.17], [-3.98, 3.92, 42.18], [-5.43, 5.55, 40.63], [-2.52, 2.88, 40.63], [-3.07, 0.62, 40.63], [-0.15, 2.21, 40.63], [-3.98, 3.92, 39.09], [-1.08, 4.5, 39.09], [-5.72, 2.81, 38.64], [-2.82, 0.01, 38.64], [-1.65, 1.7, 38.19], [-4.56, 1.12, 38.18], [-0.21, 0.07, 36.64], [-3.12, 2.73, 36.64], [-2.56, 5.0, 36.64], [-5.48, 3.41, 36.64], [-4.54, 1.13, 35.13], [-1.63, 1.68, 35.13], [-2.83, 5.61, 34.66], [-5.73, 2.8, 34.66], [-1.08, 4.49, 34.21], [-3.99, 3.92, 34.21], [-5.47, 5.52, 32.63], [-2.57, 2.89, 32.62], [-3.05, 0.64, 32.67], [-0.14, 2.17, 32.67], [-4.16, 4.1, 31.21], [-1.25, 4.32, 31.21], [-5.69, 2.81, 30.74], [-2.78, 5.6, 30.74], [-1.47, 1.51, 30.27], [-4.37, 1.31, 30.27]], "relaxed_positions_A": [[-1.45, 1.14, 7.44], [-1.45, 4.31, 7.47], [-2.9, 5.53, 7.7], [-1.45, 2.72, 8.28], [-2.9, 2.7, 9.3], [-2.9, 5.56, 9.52], [-1.45, 5.52, 10.49], [-2.9, 2.8, 11.18], [-1.45, 3.97, 11.27], [-1.45, 1.45, 11.38], [-2.9, 2.64, 13.12], [0.0, 0.11, 13.25], [-1.45, 1.28, 13.29], [-2.9, 4.16, 14.06], [-1.45, 4.11, 15.04], [-1.45, 1.41, 15.15], [-2.9, 1.36, 16.13], [-1.45, 4.23, 16.9], [-2.9, 5.41, 16.94], [0.0, 2.88, 17.07], [-1.45, 4.06, 18.83], [-1.45, 1.53, 18.95], [-2.9, 2.71, 19.0], [-1.45, 5.59, 19.76], [-2.9, 5.54, 20.75], [-2.9, 2.83, 20.85], [-1.45, 2.78, 21.84], [-2.9, 0.05, 22.6], [-1.45, 1.23, 22.65], [-1.45, 4.31, 22.77], [-2.9, 5.49, 24.54], [-5.8, 2.94, 24.65], [-1.45, 4.12, 24.69], [-2.9, 1.4, 25.49], [-1.45, 1.38, 26.48], [-1.45, 4.23, 26.55], [-0.0, 4.29, 27.52], [-1.44, 1.42, 28.37], [-5.79, 2.79, 28.51], [-0.01, 0.2, 28.37], [-4.35, 1.14, 7.44], [-4.35, 4.31, 7.47], [-5.81, 5.53, 7.7], [-4.35, 2.72, 8.28], [-5.81, 2.7, 9.3], [-5.8, 5.56, 9.52], [-4.35, 5.52, 10.49], [-5.8, 2.8, 11.18], [-4.35, 3.97, 11.27], [-4.35, 1.45, 11.38], [-5.81, 2.64, 13.12], [-2.9, 0.11, 13.25], [-4.35, 1.28, 13.29], [0.0, 4.16, 14.06], [-4.35, 4.11, 15.04], [-4.35, 1.41, 15.15], [0.0, 1.36, 16.13], [-4.35, 4.23, 16.9], [0.0, 5.41, 16.94], [-2.9, 2.88, 17.07], [-4.35, 4.06, 18.83], [-4.35, 1.53, 18.95], [0.0, 2.71, 19.0], [-4.35, 5.59, 19.76], [0.0, 5.54, 20.75], [0.0, 2.83, 20.85], [-4.35, 2.78, 21.84], [0.0, 0.05, 22.6], [-4.35, 1.23, 22.65], [-4.35, 4.31, 22.77], [-0.0, 5.48, 24.54], [-2.9, 2.95, 24.66], [-4.35, 4.12, 24.69], [-5.8, 1.4, 25.49], [-4.35, 1.36, 26.48], [-4.36, 4.24, 26.55], [-2.9, 4.13, 27.51], [-4.34, 1.36, 28.37], [-2.91, 2.59, 28.34], [-2.89, 5.61, 28.53], [-5.38, 0.16, 48.38], [-2.48, 2.66, 48.37], [-3.15, 0.56, 48.57], [-0.24, 2.26, 48.57], [-3.97, 3.88, 47.06], [-1.07, 4.55, 47.06], [-5.72, 2.83, 46.65], [-2.82, 5.6, 46.65], [-1.76, 1.76, 46.22], [-4.66, 1.06, 46.22], [-0.23, 0.06, 44.6], [-3.14, 2.76, 44.6], [-2.58, 5.01, 44.61], [-5.49, 3.42, 44.61], [-4.57, 1.12, 43.09], [-1.67, 1.7, 43.08], [-2.83, 0.01, 42.63], [-5.74, 2.81, 42.63], [-1.1, 4.5, 42.18], [-4.0, 3.92, 42.19], [-5.44, 5.55, 40.64], [-2.53, 2.89, 40.64], [-3.09, 0.62, 40.64], [-0.17, 2.21, 40.64], [-4.0, 3.92, 39.1], [-1.1, 4.51, 39.1], [-5.74, 2.81, 38.65], [-2.83, 0.01, 38.65], [-1.67, 1.7, 38.2], [-4.57, 1.12, 38.2], [-0.22, 0.07, 36.66], [-3.13, 2.74, 36.65], [-2.58, 5.0, 36.65], [-5.5, 3.42, 36.65], [-4.55, 1.12, 35.13], [-1.65, 1.68, 35.13], [-2.84, 5.61, 34.67], [-5.74, 2.8, 34.67], [-1.1, 4.49, 34.22], [-4.0, 3.92, 34.22], [-5.48, 5.52, 32.64], [-2.58, 2.89, 32.64], [-3.05, 0.64, 32.68], [-0.14, 2.17, 32.68], [-4.15, 4.1, 31.23], [-1.25, 4.32, 31.23], [-5.69, 2.82, 30.74], [-2.79, 5.6, 30.75], [-1.47, 1.5, 30.28], [-4.37, 1.32, 30.28]], "largest_force_eV_per_A": 0.079}, "run_times": ["structure search with the learned potential PET-MAD and D3 (130 atoms): 357 s on 16 vCPUs (AMD EPYC).", "r²SCAN+rVV10 potentials and edges of a bulk crystal in our DFT code, 2 runs (10 to 20 atoms): 5 to 6 s each on 16 vCPUs (AMD EPYC, Intel Xeon).", "HSE06 band edges of a bulk crystal in our DFT code (10 atoms): 27 s on 16 vCPUs (Intel Xeon).", "HSE06 band edges of a bulk crystal in our DFT code (20 atoms): 22 s on 60 vCPUs (AMD EPYC).", "r²SCAN+rVV10 relaxation of a slab in our DFT code, 5 runs (50 to 130 atoms): 41 to 803 s each on 16 vCPUs (AMD EPYC, Intel Xeon).", "r²SCAN+rVV10 single point of a slab in our DFT code, 5 runs (50 to 130 atoms): 22 to 106 s each on 16 vCPUs (AMD EPYC, Intel Xeon)."]}